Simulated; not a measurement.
{"material": "amorphous Si₅₅La₂₅Sr₂₀ oxynitride with 19% N", "family": "silicate, aluminate and oxynitride glasses", "design": {"Al": 0, "Mg": 0, "Sr": 20, "La": 25, "Y": 0, "Sc": 0, "Ta": 0, "Ti": 0, "nitrogen": 19}, "nominal_atomic_percent": {"Si": 21.74, "La": 9.88, "Sr": 7.91, "O": 48.98, "N": 11.49}, "method": "One small cell of this glass, which a learned potential quenched from the melt. r²SCAN in the DFT code relaxed the atoms without spin, in a cell whose volume the potential had set, and HSE06 was run on the result. A gap lies between a cell's highest filled and lowest empty levels at Γ, so tail and defect states count. The formation energy is from the elements' crystals and O₂ and N₂ molecules, with no correction. The quench is many orders of magnitude faster than any real melt's, and the glass has no hydrogen or pores, so a deposited film may be denser or lighter. This composition may crystallise, unmix or lose nitrogen when it is really melted.", "check_against_measurements": "None of these values has been checked against measurements.", "atoms_in_the_cell": {"La": 8, "N": 10, "O": 39, "Si": 18, "Sr": 6}, "shows_crystalline_order": false, "formation_energy_ev_per_atom": -2.812, "r2scan_gap_ev": 3.912, "hse06_gap_ev": 5.02, "relaxation": {"converged": true, "steps": 10, "energy_change_ev": -0.147, "largest_force_left_ev_per_angstrom": 0.051}, "structure_from_the_learned_potential": {"cubic_cell_side_angstrom": 10.572, "positions_angstrom": {"La": [[7.991, 5.794, 5.482], [9.531, 2.059, 3.752], [4.459, 8.257, 8.41], [2.429, 2.585, 1.271], [7.756, 9.452, 7.433], [4.394, 9.486, 1.897], [5.35, 3.501, 4.162], [1.925, 6.476, 0.615]], "N": [[2.145, 10.401, 2.528], [1.276, 5.207, 5.004], [6.407, 3.677, 9.867], [7.151, 2.893, 1.93], [0.677, 9.501, 0.142], [6.311, 5.516, 0.849], [9.86, 5.539, 7.562], [5.38, 1.069, 9.159], [1.531, 3.687, 7.487], [4.278, 3.432, 8.146]], "O": [[5.81, 4.874, 6.225], [8.132, 0.297, 9.544], [10.159, 9.275, 2.468], [6.835, 2.621, 7.472], [0.145, 1.292, 1.467], [8.251, 0.758, 6.033], [6.665, 7.975, 2.022], [6.374, 9.092, 9.556], [5.421, 1.134, 3.195], [0.726, 0.943, 4.623], [9.275, 7.666, 4.436], [2.086, 7.635, 9.097], [3.092, 10.434, 5.137], [6.043, 5.714, 3.457], [7.722, 3.168, 5.094], [5.22, 9.931, 6.604], [3.39, 9.414, 10.231], [4.215, 7.049, 1.716], [7.785, 6.128, 9.25], [1.099, 8.856, 4.544], [3.27, 5.489, 6.825], [8.027, 0.545, 2.943], [4.873, 8.846, 4.092], [1.46, 4.504, 2.179], [0.61, 6.8, 2.844], [4.538, 3.484, 1.621], [9.369, 8.079, 8.475], [10.202, 3.468, 9.413], [10.088, 6.375, 10.359], [7.156, 7.705, 6.256], [9.726, 4.523, 3.338], [5.258, 5.893, 8.656], [3.476, 8.115, 6.328], [1.677, 10.08, 8.194], [9.516, 2.828, 6.983], [2.34, 2.089, 9.562], [3.303, 3.273, 5.335], [6.376, 0.262, 0.978], [2.539, 4.584, 10.071]], "Si": [[5.777, 6.595, 2.093], [9.385, 6.493, 8.867], [5.741, 2.606, 8.707], [1.871, 9.235, 9.567], [8.035, 2.309, 6.454], [2.635, 3.538, 8.84], [6.532, 0.149, 9.9], [10.544, 8.131, 3.593], [6.025, 3.773, 1.014], [2.276, 4.345, 6.013], [0.693, 10.3, 1.613], [6.441, 5.387, 9.734], [6.749, 1.279, 2.264], [10.402, 3.96, 7.877], [4.228, 9.252, 5.488], [0.657, 5.179, 3.47], [1.757, 10.374, 4.19], [4.696, 4.914, 7.359]], "Sr": [[1.195, 7.352, 6.715], [10.483, 1.066, 9.274], [7.268, 9.129, 4.111], [3.305, 1.103, 7.275], [9.127, 4.328, 0.812], [8.602, 8.584, 0.411]]}}, "structure_relaxed_by_dft": {"cubic_cell_side_angstrom": 10.572, "positions_angstrom": {"La": [[8.078, 5.753, 5.555], [9.564, 2.079, 3.792], [4.404, 8.253, 8.431], [2.45, 2.583, 1.283], [7.704, 9.441, 7.399], [4.463, 9.478, 1.887], [5.368, 3.523, 4.151], [1.971, 6.469, 0.636]], "N": [[2.171, 10.39, 2.49], [1.251, 5.162, 5.0], [6.411, 3.671, 9.82], [7.158, 2.887, 1.891], [0.608, 9.587, 0.116], [6.357, 5.513, 0.812], [9.917, 5.602, 7.587], [5.317, 1.06, 9.267], [1.511, 3.658, 7.477], [4.248, 3.409, 8.145]], "O": [[5.839, 4.836, 6.273], [8.117, 0.315, 9.48], [10.171, 9.294, 2.502], [6.743, 2.448, 7.447], [0.147, 1.318, 1.551], [8.376, 0.763, 6.093], [6.678, 7.951, 2.009], [6.334, 9.107, 9.533], [5.39, 1.13, 3.099], [0.829, 1.007, 4.612], [9.376, 7.677, 4.516], [1.967, 7.628, 9.106], [3.167, 10.446, 5.097], [6.02, 5.688, 3.422], [7.674, 3.109, 5.087], [5.233, 9.887, 6.624], [3.322, 9.311, 10.329], [4.232, 7.023, 1.67], [7.746, 6.125, 9.111], [1.151, 8.895, 4.549], [3.263, 5.475, 6.812], [8.015, 0.597, 3.044], [4.922, 8.799, 4.104], [1.342, 4.483, 2.162], [0.651, 6.822, 2.865], [4.55, 3.522, 1.585], [9.332, 8.117, 8.482], [10.199, 3.494, 9.435], [10.0, 6.417, 10.395], [7.198, 7.665, 6.175], [9.648, 4.621, 3.399], [5.211, 5.894, 8.651], [3.448, 8.129, 6.337], [1.749, 10.084, 8.223], [9.42, 2.964, 7.004], [2.303, 2.096, 9.592], [3.308, 3.259, 5.318], [6.518, 0.183, 0.998], [2.534, 4.603, 10.051]], "Si": [[5.788, 6.571, 2.065], [9.366, 6.535, 8.877], [5.7, 2.568, 8.722], [1.828, 9.23, 9.595], [8.006, 2.294, 6.467], [2.607, 3.519, 8.848], [6.542, 0.148, 9.909], [0.025, 8.156, 3.617], [6.042, 3.774, 0.973], [2.275, 4.322, 5.999], [0.691, 10.321, 1.618], [6.44, 5.383, 9.682], [6.77, 1.281, 2.257], [10.391, 4.004, 7.909], [4.254, 9.226, 5.482], [0.607, 5.198, 3.478], [1.821, 10.406, 4.165], [4.682, 4.893, 7.359]], "Sr": [[1.179, 7.355, 6.692], [10.452, 1.082, 9.22], [7.325, 9.057, 4.069], [3.292, 1.111, 7.215], [9.154, 4.333, 0.86], [8.637, 8.644, 0.401]]}}, "run_times": ["a learned potential's quench at 7 K/ps in LAMMPS, 4 melts to a run, 4 runs (400 to 402 atoms): 4,209 to 4,425 s each on 4 vCPUs (AMD EPYC).", "a learned potential's quench of 6 small cells in LAMMPS (81 atoms): 283 s on 4 vCPUs (AMD EPYC).", "r²SCAN relaxation, 6 runs (76 to 81 atoms): 34 to 66 s each on 16 vCPUs (AMD EPYC, Intel Xeon).", "r²SCAN single point, 6 runs (76 to 81 atoms): 8 to 17 s each on 16 vCPUs (AMD EPYC, Intel Xeon).", "HSE06 single point, 6 runs (76 to 81 atoms): 17 to 47 s each on 16 vCPUs (Intel Xeon)."]}